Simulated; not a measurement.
{"reaction": "Nb(N(CH3)2)5 + AlH(CH3)2 → NbH(N(CH3)2)4 + Al(N(CH3)2)(CH3)2", "what": "Exchange of ligands in the gas: N(CH3)2 on Nb changes places with H on the Al of AlH(CH3)2.", "about": "One reaction of two uncharged molecules in the gas. The first is a precursor for atomic layer or chemical vapour deposition, a fragment of one or the product of its earlier exchanges, and the other a co-reactant, etchant, by-product or radical that it may meet. Such reactions run where doses overlap, and are only analogues of those on a surface. The reaction was listed by rule, so the same pair may react faster in another way, and its molecules may never have been made. Each is taken as a monomer, though some, such as BH3 and many of Al's, dimerise. Formulas show which atoms are joined, and no multiple bonds.", "method": {"program": "PySCF 2.15.1, in Gaussian basis sets with density fitting. Elements beyond Kr have scalar-relativistic core potentials, and lighter ones no relativity.", "search": "The learned potential OrbMol-v2 searched each molecule's shapes, conformers and spins. It sought the path from random guesses with the bonds half made, and by drawing the free molecules together, and followed each saddle down on both sides. Isomers of one complex are taken to interconvert freely.", "structures": "The lowest few forms of each molecule and the lowest path's saddles were relaxed in ωB97X-D3(BJ), in def2-TZVP with def2-SVP on C and H. So were that path's intermediates, and the reactants' complex and the deepest one where the potential binds them by over 34 kJ/mol, in one whole spin. That functional also gave the harmonic vibrations (by finite differences), the dipoles, the Mayer bond orders and the Hirshfeld charges, whose free atoms are spherical, spin-restricted Hartree–Fock ones.", "energies": "Single points on those structures in def2-TZVPD, with no counterpoise correction. ωB97M-V is the main method, and each molecule has the spin that is lowest in it. Open shells are unrestricted, and so is a singlet saddle, pair's complex or molecule with a partly filled d shell, where ωB97X-D3(BJ) finds that lower. Those states were tested for stability only in that functional, from which the others start. The d⁰ molecules of Cr, Ru and Os were tested too, unless a doubt says otherwise, but are taken as open shells only where all four functionals prefer that by 8 kJ/mol or more, since exact exchange favours it. Other singlet molecules are restricted and untested. r²SCAN has no exact exchange, and usually puts barriers too low. Spin–orbit coupling is left out, but for the levels of free O, OH and halogen atoms, which are from separate first-order PBE0 runs in our DFT code.", "thermal_terms": "Ideal gases at 1 bar, of rigid rotors with unscaled harmonic vibrations, each in one conformer. The entropy of modes under about 100 cm⁻¹ is damped by Grimme's formula. All the methods share these terms.", "rates": "Transition-state theory from the free reactants over each saddle, with Eckart's tunnelling. That is in series with their meeting, as hard spheres 5 Å across, and with the products' parting, by detailed balance with such a meeting (or for a single product, with its falling apart at kT/h). They're forward rates, in the limit of high pressure, with any complex in a steady state. An error of 10 kJ/mol changes one eightfold at 300 °C. The shared entropies' error can be tenfold too, and isn't in the spread."}, "known_errors": ["Against measurements on small molecules, ωB97M-V missed three of our five marks. Its reaction enthalpies are off by 7 kJ/mol on average (8%) in 27 cases with no transition metal, which passed, and by 20 (24%) in 14 with one, which missed. Its 16 rates of abstraction are off threefold on average, which passed. Its 12 other rates are off twentyfold, and their changes between like cases by 106%, which missed. The worst are its only two of transition metals: Ti(NMe2)4 with NH3 is ten million times too slow, for no known reason, and Fe(CO)4 with H2, which changes spin, 20,000 times too fast. Its 20 activation energies are off by 7 kJ/mol (42%), which missed. In that order CCSD(T), which lacks that Ti case, is off by 6%, 16%, elevenfold, eightfold and 21%. Four more cases have no calculated rate. Nearly all the rates are of silanes and germanes, and none is of Mo, W, Ru, Rh or Ir, nor of an exchange between centres, a silylation, an addition to an oxo or a transfer of O.", "In 47 random cases with a rate, most of them small, a separate search from other random starts gave one over ten times higher in 1 (2%), by 300,000 times, and over ten times lower in 2.", "DFT refines only the potential's lowest saddle for a stage, unless that fails. "], "molecules": {"Nb(N(CH3)2)5": {"spin": "singlet", "reacting_bonds": ["Nb–N 2.03 Å, order 0.93"], "charges_e": ["Nb +0.85"], "dipole_D": 0.55, "symmetry_number": 2}, "AlH(CH3)2": {"spin": "singlet", "reacting_bonds": ["Al–H 1.59 Å, order 0.94"], "charges_e": ["Al +0.55"], "dipole_D": 0.75, "symmetry_number": 2}, "NbH(N(CH3)2)4": {"spin": "singlet", "reacting_bonds": ["Nb–H 1.74 Å, order 0.91"], "charges_e": ["Nb +0.76"], "dipole_D": 1.85, "symmetry_number": 1}, "Al(N(CH3)2)(CH3)2": {"spin": "singlet", "reacting_bonds": ["Al–N 1.78 Å, order 1.14"], "charges_e": ["Al +0.57"], "dipole_D": 0.17, "symmetry_number": 2}}, "reaction_enthalpy_at_298_K_kJ_mol": {"ωB97M-V": -37.4, "PW6B95-D3(BJ)": -30.0, "PBE0-D3(BJ)": -39.3, "r²SCAN-D4": -31.4, "range": "9.3 kJ/mol, 27% of their mean size", "signs": "agree"}, "of_which_zero_point_kJ_mol": 3.8, "reaction_entropy_at_298_K_J_mol_K": 29.0, "ωB97M-V_reaction_free_energy_at_1_bar_kJ_mol": {"100 °C": -47.6, "200 °C": -49.3, "300 °C": -50.8, "400 °C": -52.2}, "paths": [{"whole_spin": "singlet", "tries": 100, "path": "The lowest found. A lower one may exist.", "stages": [{"no_barrier": "On the potential the free reactants can fall together into an intermediate with both the old and the new bonds with no barrier. ωB97X-D3(BJ) single points at 22 places on that approach, from +8 to -182 kJ/mol over those molecules in their lowest spins, show none over 4 kJ/mol, though one between two of them wouldn't show, and that functional and basis tend to bind more than ωB97M-V does."}, {"no_barrier": "On the potential the free products can fall together into an intermediate with both the old and the new bonds with no barrier. ωB97X-D3(BJ) single points at 27 places on that approach, from +9 to -142 kJ/mol over those molecules in their lowest spins, show none over 4 kJ/mol, though one between two of them wouldn't show, and that functional and basis tend to bind more than ωB97M-V does."}], "lowest_complexes_found": [{"what": "the products' complex", "enthalpy_over_the_free_reactants_at_298_K_kJ_mol": {"ωB97M-V": -172.5, "PW6B95-D3(BJ)": -168.6, "PBE0-D3(BJ)": -166.8, "r²SCAN-D4": -156.2, "range": "16.3 kJ/mol, 10% of their mean size", "signs": "agree"}, "entropy_at_298_K_J_mol_K": -219.5, "parting": ["Nb–N 2.36 Å, order 0.43", "Al–H 2.47 Å, order 0.00"], "forming": ["Nb–H 1.72 Å, order 0.85", "Al–N 1.91 Å, order 0.63"], "other_bonds_between_the_two": ["N–Al 1.94 Å, order 0.57"], "charge_on_the_first_reactants_atoms_e": 0.17}, {"what": "an intermediate with both the old and the new bonds", "enthalpy_over_the_free_reactants_at_298_K_kJ_mol": {"ωB97M-V": -148.4, "PW6B95-D3(BJ)": -149.3, "PBE0-D3(BJ)": -146.7, "r²SCAN-D4": -141.9, "range": "7.4 kJ/mol, 5% of their mean size", "signs": "agree"}, "entropy_at_298_K_J_mol_K": -214.4, "parting": ["Nb–N 2.35 Å, order 0.37", "Al–H 1.68 Å, order 0.49"], "forming": ["Nb–H 1.98 Å, order 0.38", "Al–N 1.94 Å, order 0.63"], "other_bonds_between_the_two": ["Nb–Al 2.93 Å, order 0.13"], "charge_on_the_first_reactants_atoms_e": 0.19}, {"what": "the reactants' complex", "enthalpy_over_the_free_reactants_at_298_K_kJ_mol": {"ωB97M-V": -87.9, "PW6B95-D3(BJ)": -95.6, "PBE0-D3(BJ)": -81.8, "r²SCAN-D4": -81.8, "range": "13.8 kJ/mol, 16% of their mean size", "signs": "agree"}, "entropy_at_298_K_J_mol_K": -233.5, "parting": ["Nb–N 2.33 Å, order 0.40", "Al–H 1.61 Å, order 0.94"], "forming": ["Nb–H 3.79 Å, order 0.00", "Al–N 1.93 Å, order 0.60"], "other_bonds_between_the_two": ["Nb–C 2.65 Å, order 0.46"], "charge_on_the_first_reactants_atoms_e": 0.25}]}], "rates": {"no_saddle": "The methods enter only by the reaction's free energy, so their agreement says nothing of the rate's error.", "°C": [100, 200, 300, 400], "log10_rate_constant_cm3_per_molecule_and_s": {"hard spheres": [-9.5, -9.4, -9.4, -9.4]}, "ωB97M-V_log10_chance_per_collision": [0.0, 0.0, 0.0, 0.0], "ωB97M-V_limited_at_300_°C_by": "the reactants' meeting, so this is only a ceiling, and the need to line up can make the real rate far lower"}, "run_times": ["search over shapes, conformers and spins, with the learned potential OrbMol-v2, 2 runs (38 to 46 atoms): 208 to 304 s each on 16 vCPUs (AMD EPYC).", "ωB97X-D3(BJ) relaxations and vibrations, and single points in four functionals, in PySCF (46 atoms): 6,628 s on 32 vCPUs (AMD EPYC).", "search over shapes, conformers and spins, with the learned potential OrbMol-v2, 2 runs (10 to 18 atoms): 15 to 38 s each on 4 vCPUs (AMD EPYC).", "ωB97X-D3(BJ) relaxations and vibrations, and single points in four functionals, in PySCF (10 atoms): 106 s on 4 vCPUs (AMD EPYC).", "ωB97X-D3(BJ) relaxations and vibrations, and single points in four functionals, in PySCF (38 atoms): 10,850 s on 16 vCPUs (AMD EPYC).", "ωB97X-D3(BJ) relaxations and vibrations, and single points in four functionals, in PySCF (18 atoms): 494 s on 8 vCPUs (Intel Xeon).", "search for a reaction's path, with the learned potential OrbMol-v2 (56 atoms): 4,486 s on 16 vCPUs (AMD EPYC).", "ωB97X-D3(BJ) single points along a path, in PySCF, 2 runs (56 atoms): 3,243 to 3,517 s each on 32 vCPUs (AMD EPYC).", "ωB97X-D3(BJ) relaxation of a complex, its vibrations, and single points in four functionals, in PySCF, 3 runs (56 atoms): 37,409 to 42,766 s each on 32 vCPUs (AMD EPYC, Intel Xeon)."]}